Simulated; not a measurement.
{"formula": "Rb2Pt(OH)6", "space_group": "R-3", "property": "Bader charges", "method": {"name": "r²SCAN, with Bader's analysis of the density", "program": "our DFT code", "known_error": "In our tests on over 100 crystals, our DFT code's and VASP's mean charges of an element differed by 0.01 e in the median, and by about 0.3 e at most, in perchlorates, where our DFT code's match a calculation with all the electrons."}, "notes": ["A Bader charge is not an oxidation state: in a salt it's usually smaller, and in an alloy it also counts how the atoms share the space.", "Our own script averages the atoms' charges, and gives any maximum of the density on a bond between two like atoms of a non-metal or metalloid to those atoms.", "The values leave out spin–orbit coupling.", "The remaining notes are on the crystal's structure and ground state.", "In our tests on compounds of Rh, Ir, Pd, Pt or Au with oxygen or a halogen, the gap in r²SCAN was typically 30 to 50% narrower than HSE06's, which may itself be too wide."], "structure": {"cell": {"a": 6.64, "c": 12.974}, "sites": [["Rb", "6c", 0, 0, 0.29], ["Pt", "3a", 0, 0, 0], ["O", "18f", 0.0554, 0.4729, 0.7585], ["H", "18f", 0.0292, 0.5825, 0.7978]], "relaxed_in": "r²SCAN", "starting_structure": "a guess, made by putting other elements into another crystal's structure, and relaxing or resizing it with learned potentials"}, "values": {"mean_charges_e": {"Rb": 0.87, "Pt": 1.64, "O": -1.14, "H": 0.57}, "mean_basin_volumes_Å3": {"Rb": 23.7, "Pt": 12.7, "O": 15.2, "H": 2.2}}, "ground_state": {"method": "r²SCAN", "program": "our DFT code", "energy_above_hull_meV_per_atom": 0, "magnetic_order": "none"}, "run_times": {"this_property": ["Our DFT code, r²SCAN single point with Bader charges (15 atoms, 7×7×7 k-mesh): 5 s on 16 vCPUs (AMD EPYC)."]}}